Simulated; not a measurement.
{"material": "P4/nmm LaOF(001) on I-43m Ca₄Al₆O₁₃(100)", "family": "junctions of semiconductors and insulators", "design": {"substrate": "Ca4Al6O13", "film": "LaOF", "fit": 1}, "method": "One abrupt interface between two stoichiometric slabs in vacuum, at 0 K, with the film strained to the substrate. Indices are on the axes of each space group's standard setting. Each crystal was relaxed beforehand in r²SCAN+rVV10 in VASP. The learned potential PET-MAD ranked its faces and endings, and with D3 chose the arrangement, and but for magnetic metals and some other magnets set the film's thinning and inner displacements and each slab's far face, which DFT holds as they are. r²SCAN+rVV10 in our DFT code (PAW, 480 eV, dipole correction) relaxed up to 6 Å on each side of the interface, and the same atoms of each slab alone, for up to three pairs of endings. The values are those of the pair with the highest work of separation less the cost of its two cuts, which is the potential's less what the bare slabs gain in DFT. Band edges are those of the unstrained bulk crystals in HSE06, plus any spin–orbit shift from r²SCAN in VASP, lined up by the atoms' potentials in each slab's middle, and followed to the interface along any field there.", "check_against_measurements": {"summary": "The valence offsets were compared with published measurements on 103 pairs, whatever face was measured, and the conduction offsets on 40, many of them derived from measured gaps. They were 0.91 and 0.93 eV off (root mean square). Half of the valence offsets were within 0.38 eV, but 19 missed by over 1 eV, and the worst by 3.9 eV. Sorted afterwards, those with a face that is said to be made neutral by a partly filled plane, or with a warning of a field, did no better than predicting no change, and those with a gap of over 6 eV were about 1.2 eV off. The work and the dipole are unchecked. About a fifth of the library was added after this comparison: most of its magnets, ordered alloys and semimetals, every crystal of over 24 atoms, and those with Pr, Nd or a noble gas.", "properties": {"valence offset": {"bar": "missed, with a mean error in a change of 0.92 eV, against a bar of 0.35 and 1.76 for predicting no change", "least_change_taken_as_resolved": "0.95 eV"}, "conduction offset": {"bar": "missed, with a mean error in a change of 0.70 eV, against a bar of 0.35 and 1.42 for predicting no change", "least_change_taken_as_resolved": "0.95 eV"}}}, "warnings": ["Nothing tests how far the two crystals would react in time, or whether this interface could be grown. Other faces, endings or oxygen contents can give very different values."], "caution": "Some of these results are doubtful; see the notes after them.", "substrate": {"formula": "Ca4Al6O13", "space_group": "I-43m", "lattice_lengths_A": [8.784, 8.784, 8.784], "face": "(100)", "cells_in_the_ending": 1, "outer_planes_before_relaxing": "CaO, Al at 1.0 Å, CaO₃ at 1.9 Å, O₂ at 2.4 Å (the cut goes through a plane of Ca₂O₄, and leaves it partly filled, with CaO)", "on_the_relaxed_bare_face": "each element's outermost atom lies at a depth of 0.0 Å for O, 0.1 Å for Ca and 0.6 Å for Al", "hse06_gap_eV": 5.6, "r2scan_rvv10_gap_without_spin_orbit_coupling_eV": 4.43, "spin_orbit_coupling_included": false, "bare_ionisation_energy_eV": 6.26, "bare_electron_affinity_eV": 0.67}, "film": {"formula": "LaOF", "space_group": "P4/nmm", "lattice_lengths_A": [4.059, 4.059, 5.797], "face": "(001)", "cells_in_the_ending": 1, "outer_planes_before_relaxing": "F, La at 1.6 Å, O₂ at 2.9 Å (the cut goes through a plane of F₂, and leaves it partly filled, with F)", "on_the_relaxed_bare_face": "each element's outermost atom lies at a depth of 0.0 Å for F, 1.2 Å for La and 2.3 Å for O", "note": "The lattice lengths are the unstrained crystal's, and the bare levels the strained film's.", "hse06_gap_eV": 6.39, "r2scan_rvv10_gap_without_spin_orbit_coupling_eV": 5.02, "spin_orbit_coupling_included": true, "bare_ionisation_energy_eV": 6.65, "bare_electron_affinity_eV": 0.26}, "fit": "5 cells of LaOF(001) on 1 of Ca₄Al₆O₁₃(100), with [120] along [001], in 77.2 Å² and 235 atoms; the film is strained by −3.2% and −3.2% in the plane and +2.8% along its normal", "values": {"valence_offset_eV": 1.31, "conduction_offset_eV": 2.11, "work_of_separation_J_per_m2": 1.15, "shortest_distance_across_A": 1.75, "interface_dipole_eV": 1.7, "alignment": "staggered (type II), with the lower conduction edge in Ca₄Al₆O₁₃ and the higher valence edge in LaOF"}, "standard_errors": {}, "definitions": {"valence_offset_eV": "The film's valence edge less the substrate's.", "conduction_offset_eV": "The film's conduction edge less the substrate's.", "work_of_separation_J_per_m2": "The energy to part the interface into two relaxed slabs, with the film still strained.", "shortest_distance_across_A": "The shortest distance between an atom of the substrate and one of the film.", "interface_dipole_eV": "How far joining raises the film's levels against the substrate's, from where a common vacuum level puts them."}, "search": ["the learned potential PET-MAD, with D3's dispersion, relaxed 32 placings, and has a work of separation of 1.27 J/m² for this one", "Ca₄Al₆O₁₃ ends, before relaxing and in one cell of its face, in CaO, Al at 1.0 Å, CaO₃ at 1.9 Å, O₂ at 2.4 Å (the cut goes through a plane of Ca₂O₄, and leaves it partly filled, with CaO)", "LaOF ends, before relaxing and in one cell of its face, in F, La at 1.6 Å, O₂ at 2.9 Å (the cut goes through a plane of F₂, and leaves it partly filled, with F)"], "other_endings": [], "bonding": "shortest distance across 1.75 Å (F–Al, the film's atom first); contacts within 1.17 times their covalent radii and 0.7 Å of both atoms' shortest: F–Al 1.3 per nm² at 1.75 Å, F–Ca 3.9 per nm² at 2.19–2.28 Å, La–O 3.9 per nm² at 2.48–2.56 Å", "structure": {"cell_A": [[8.784, 0.0, 0.0], [0.0, 8.784, 0.0], [0.0, 0.0, 60.48]], "symbols": "O Ca Al Ca O O O O O Al Al Al Al O O O O O O O Ca Ca Al Al Ca Ca O O O O O O Al Al Al Al O O O O O O O Ca Ca Al Al Ca Ca O O O O O O Al Al Al Al O O O O O O O Ca Ca Al Al Ca Ca O O O O O O Al Al Al Al O O O O O O O Ca Ca Al Al Ca Ca O O O O O O Al Al Al Al O O O O O O Ca Al Ca O F La O O La F F La O O La F F La O O La F F La O O La F F La O O La F F La O O La F F La O O La F F La O O La F F La O O La F F La O O La F F La O O La F F La O O La F F La O O La F F La O O La F F La O O La F F La O O La F F La O O La F F La O O La F F La O O La F F La O O La F", "substrate_atoms": 115, "positions_from_the_learned_potential_A": [[0.8, 2.04, 6.99], [3.03, 1.89, 7.06], [0.29, 3.56, 7.56], [7.35, 1.17, 8.18], [4.99, 1.2, 8.08], [7.48, 3.46, 8.14], [1.29, 4.85, 7.99], [3.2, 3.09, 8.81], [5.71, 5.69, 8.64], [6.62, 4.37, 9.36], [4.61, 6.43, 9.66], [2.23, 4.42, 9.39], [4.48, 2.11, 9.5], [8.44, 0.33, 9.83], [3.15, 5.72, 10.16], [5.65, 3.17, 10.24], [3.62, 1.18, 10.72], [5.22, 7.58, 10.74], [1.28, 3.7, 10.69], [7.58, 5.14, 10.62], [7.53, 7.42, 10.85], [1.32, 1.42, 10.83], [0.0, 4.4, 11.64], [4.39, 8.78, 11.74], [2.99, 5.71, 12.51], [5.78, 3.04, 12.5], [0.77, 5.64, 12.62], [8.02, 3.18, 12.65], [3.18, 7.94, 12.69], [5.58, 0.81, 12.71], [7.55, 7.55, 13.09], [1.23, 1.23, 13.09], [2.2, 8.78, 13.88], [0.0, 2.2, 13.88], [6.59, 0.0, 13.88], [0.0, 6.59, 13.88], [4.39, 4.39, 13.88], [7.55, 1.23, 14.67], [1.23, 7.55, 14.67], [8.0, 5.62, 15.11], [0.79, 3.16, 15.11], [5.62, 8.0, 15.11], [3.16, 0.79, 15.11], [3.04, 3.04, 15.23], [5.74, 5.74, 15.23], [4.39, 0.0, 16.08], [0.0, 4.39, 16.08], [7.43, 1.35, 16.92], [1.35, 7.43, 16.92], [5.18, 1.23, 17.04], [3.6, 7.55, 17.04], [7.55, 3.6, 17.04], [1.23, 5.18, 17.04], [3.16, 3.16, 17.48], [5.62, 5.62, 17.48], [6.59, 4.39, 18.27], [4.39, 6.59, 18.27], [2.2, 4.39, 18.27], [4.39, 2.2, 18.27], [0.0, 0.0, 18.27], [3.16, 5.62, 19.06], [5.62, 3.16, 19.06], [3.6, 1.23, 19.5], [5.18, 7.55, 19.5], [1.23, 3.6, 19.5], [7.55, 5.18, 19.5], [7.43, 7.43, 19.62], [1.35, 1.35, 19.62], [0.0, 4.39, 20.47], [4.39, 0.0, 20.47], [3.04, 5.74, 21.31], [5.74, 3.04, 21.31], [0.79, 5.62, 21.43], [8.0, 3.16, 21.43], [3.16, 8.0, 21.43], [5.62, 0.79, 21.43], [7.55, 7.55, 21.88], [1.23, 1.23, 21.88], [2.2, 8.78, 22.66], [0.0, 2.2, 22.66], [6.59, 0.0, 22.66], [0.0, 6.59, 22.66], [4.39, 4.39, 22.66], [7.55, 1.23, 23.45], [1.23, 7.55, 23.45], [8.13, 5.73, 24.06], [0.92, 3.21, 23.78], [5.64, 8.02, 23.97], [3.21, 0.81, 23.86], [3.15, 3.03, 24.27], [5.83, 5.77, 23.7], [4.26, 8.66, 24.91], [0.14, 4.35, 24.82], [7.17, 1.26, 25.73], [0.94, 7.46, 25.63], [4.87, 0.93, 26.15], [3.31, 7.35, 25.59], [7.58, 3.54, 25.61], [1.61, 5.02, 25.78], [2.69, 2.68, 26.79], [4.91, 4.89, 25.56], [6.27, 4.21, 26.54], [3.51, 5.76, 26.15], [1.95, 4.17, 27.35], [4.18, 1.87, 27.48], [0.1, 0.34, 26.68], [3.22, 5.29, 27.79], [5.51, 3.05, 27.62], [3.48, 1.23, 28.96], [0.64, 3.95, 28.46], [6.94, 5.42, 27.61], [1.23, 1.4, 28.2], [8.15, 5.14, 28.85], [5.08, 4.78, 29.02], [7.16, 4.81, 30.24], [1.27, 6.26, 53.49], [3.05, 7.1, 52.1], [1.29, 6.22, 50.68], [3.92, 5.34, 50.88], [2.17, 4.46, 49.48], [1.29, 6.22, 47.79], [3.92, 5.34, 47.79], [3.04, 7.1, 46.11], [1.29, 6.22, 44.81], [3.92, 5.34, 44.81], [2.17, 4.46, 43.51], [1.29, 6.22, 41.83], [3.92, 5.34, 41.83], [3.04, 7.1, 40.16], [1.29, 6.22, 38.85], [3.92, 5.34, 38.85], [2.17, 4.46, 37.55], [1.29, 6.22, 35.88], [3.92, 5.34, 35.88], [3.0, 7.15, 34.12], [1.3, 6.22, 32.73], [3.91, 5.34, 33.0], [2.3, 4.49, 31.57], [3.85, 6.18, 30.33], [4.78, 8.02, 53.49], [6.56, 0.07, 52.1], [4.8, 7.98, 50.68], [7.44, 7.1, 50.88], [5.68, 6.22, 49.48], [4.8, 7.98, 47.79], [7.44, 7.1, 47.79], [6.56, 0.07, 46.11], [4.8, 7.98, 44.81], [7.44, 7.1, 44.81], [5.68, 6.22, 43.51], [4.8, 7.98, 41.83], [7.44, 7.1, 41.83], [6.56, 0.07, 40.16], [4.8, 7.98, 38.85], [7.44, 7.1, 38.85], [5.68, 6.22, 37.55], [4.8, 7.98, 35.88], [7.44, 7.1, 35.88], [6.55, 0.11, 34.23], [4.77, 8.01, 32.98], [7.5, 7.11, 33.05], [5.77, 6.25, 31.8], [6.44, 8.62, 30.78], [3.03, 2.74, 53.49], [4.8, 3.59, 52.1], [3.05, 2.71, 50.68], [5.68, 1.83, 50.88], [3.92, 0.95, 49.48], [3.04, 2.71, 47.79], [5.68, 1.83, 47.79], [4.8, 3.58, 46.11], [3.04, 2.71, 44.81], [5.68, 1.83, 44.81], [3.92, 0.95, 43.51], [3.04, 2.71, 41.83], [5.68, 1.83, 41.83], [4.8, 3.58, 40.16], [3.04, 2.71, 38.85], [5.68, 1.83, 38.85], [3.92, 0.95, 37.55], [3.04, 2.71, 35.88], [5.68, 1.83, 35.88], [4.78, 3.56, 34.21], [3.04, 2.69, 32.81], [5.68, 1.83, 32.9], [4.06, 0.96, 31.41], [4.66, 3.43, 30.73], [6.54, 4.5, 53.49], [8.32, 5.34, 52.1], [6.56, 4.46, 50.68], [0.41, 3.59, 50.88], [7.44, 2.7, 49.48], [6.56, 4.46, 47.79], [0.41, 3.58, 47.79], [8.31, 5.34, 46.11], [6.56, 4.46, 44.81], [0.41, 3.58, 44.81], [7.44, 2.71, 43.51], [6.56, 4.46, 41.83], [0.41, 3.58, 41.83], [8.31, 5.34, 40.16], [6.56, 4.46, 38.85], [0.41, 3.58, 38.85], [7.44, 2.71, 37.55], [6.56, 4.46, 35.88], [0.41, 3.58, 35.88], [8.39, 5.3, 34.19], [6.58, 4.45, 33.05], [0.44, 3.58, 32.75], [7.36, 2.74, 31.58], [0.28, 6.57, 29.3], [8.3, 0.99, 53.49], [1.29, 1.83, 52.1], [8.32, 0.95, 50.68], [2.17, 0.07, 50.88], [0.41, 7.97, 49.48], [8.31, 0.95, 47.79], [2.17, 0.07, 47.79], [1.29, 1.83, 46.11], [8.31, 0.95, 44.81], [2.17, 0.07, 44.81], [0.41, 7.98, 43.51], [8.31, 0.95, 41.83], [2.17, 0.07, 41.83], [1.29, 1.83, 40.16], [8.31, 0.95, 38.85], [2.17, 0.07, 38.85], [0.41, 7.98, 37.55], [8.31, 0.95, 35.88], [2.17, 0.07, 35.88], [1.31, 1.82, 34.08], [8.3, 0.97, 32.95], [2.15, 0.09, 32.62], [0.25, 8.04, 31.56], [0.29, 1.35, 30.21]], "relaxed_positions_A": [[0.8, 2.04, 6.99], [3.03, 1.89, 7.06], [0.29, 3.56, 7.56], [7.35, 1.17, 8.18], [4.99, 1.2, 8.08], [7.48, 3.46, 8.14], [1.29, 4.85, 7.99], [3.2, 3.09, 8.81], [5.71, 5.69, 8.64], [6.62, 4.37, 9.36], [4.61, 6.43, 9.66], [2.23, 4.42, 9.39], [4.48, 2.11, 9.5], [8.44, 0.33, 9.83], [3.15, 5.72, 10.16], [5.65, 3.17, 10.24], [3.62, 1.18, 10.72], [5.22, 7.58, 10.74], [1.28, 3.7, 10.69], [7.58, 5.14, 10.62], [7.53, 7.42, 10.85], [1.32, 1.42, 10.83], [0.0, 4.4, 11.64], [4.39, 8.78, 11.74], [2.99, 5.71, 12.51], [5.78, 3.04, 12.5], [0.77, 5.64, 12.62], [8.02, 3.18, 12.65], [3.18, 7.94, 12.69], [5.58, 0.81, 12.71], [7.55, 7.55, 13.09], [1.23, 1.23, 13.09], [2.2, 8.78, 13.88], [0.0, 2.2, 13.88], [6.59, 0.0, 13.88], [0.0, 6.59, 13.88], [4.39, 4.39, 13.88], [7.55, 1.23, 14.67], [1.23, 7.55, 14.67], [8.0, 5.62, 15.11], [0.79, 3.16, 15.11], [5.62, 8.0, 15.11], [3.16, 0.79, 15.11], [3.04, 3.04, 15.23], [5.74, 5.74, 15.23], [4.39, 0.0, 16.08], [0.0, 4.39, 16.08], [7.43, 1.35, 16.92], [1.35, 7.43, 16.92], [5.18, 1.23, 17.04], [3.6, 7.55, 17.04], [7.55, 3.6, 17.04], [1.23, 5.18, 17.04], [3.16, 3.16, 17.48], [5.62, 5.62, 17.48], [6.59, 4.39, 18.27], [4.39, 6.59, 18.27], [2.2, 4.39, 18.27], [4.39, 2.2, 18.27], [0.0, 0.0, 18.27], [3.16, 5.62, 19.06], [5.62, 3.16, 19.06], [3.6, 1.23, 19.5], [5.18, 7.55, 19.5], [1.23, 3.6, 19.5], [7.55, 5.18, 19.5], [7.43, 7.43, 19.62], [1.35, 1.35, 19.62], [0.0, 4.39, 20.47], [4.39, 0.0, 20.47], [3.04, 5.74, 21.31], [5.74, 3.04, 21.31], [0.79, 5.62, 21.43], [8.0, 3.16, 21.43], [3.16, 8.0, 21.43], [5.62, 0.79, 21.43], [7.55, 7.55, 21.88], [1.23, 1.23, 21.88], [2.2, 8.78, 22.66], [0.0, 2.2, 22.66], [6.59, 0.0, 22.66], [0.0, 6.59, 22.66], [4.39, 4.39, 22.66], [7.55, 1.23, 23.45], [1.23, 7.55, 23.45], [8.13, 5.71, 24.04], [0.92, 3.21, 23.77], [5.63, 8.02, 23.95], [3.21, 0.81, 23.86], [3.15, 3.02, 24.29], [5.82, 5.76, 23.72], [4.26, 8.66, 24.9], [0.14, 4.34, 24.82], [7.18, 1.24, 25.75], [0.95, 7.45, 25.64], [4.87, 0.93, 26.14], [3.32, 7.34, 25.57], [7.58, 3.52, 25.6], [1.6, 5.01, 25.77], [2.7, 2.68, 26.79], [4.91, 4.87, 25.57], [6.28, 4.2, 26.54], [3.51, 5.76, 26.15], [1.94, 4.16, 27.36], [4.19, 1.87, 27.48], [0.13, 0.34, 26.67], [3.22, 5.28, 27.78], [5.52, 3.05, 27.62], [3.48, 1.21, 28.96], [0.64, 3.96, 28.47], [6.96, 5.43, 27.58], [1.25, 1.38, 28.21], [8.14, 5.15, 28.85], [5.07, 4.78, 29.02], [7.13, 4.81, 30.22], [1.27, 6.28, 53.49], [3.04, 7.13, 52.1], [1.29, 6.24, 50.67], [3.92, 5.37, 50.88], [2.17, 4.49, 49.47], [1.29, 6.24, 47.78], [3.92, 5.37, 47.78], [3.04, 7.12, 46.11], [1.29, 6.24, 44.81], [3.92, 5.37, 44.81], [2.17, 4.49, 43.5], [1.29, 6.24, 41.83], [3.92, 5.37, 41.83], [3.04, 7.12, 40.15], [1.29, 6.24, 38.85], [3.92, 5.37, 38.85], [2.17, 4.49, 37.55], [1.29, 6.24, 35.87], [3.92, 5.37, 35.87], [3.0, 7.17, 34.15], [1.3, 6.25, 32.75], [3.91, 5.36, 33.01], [2.3, 4.52, 31.6], [3.81, 6.18, 30.32], [4.78, 8.04, 53.49], [6.56, 0.1, 52.1], [4.8, 8.0, 50.67], [7.44, 7.13, 50.88], [5.68, 6.24, 49.47], [4.8, 8.0, 47.78], [7.44, 7.12, 47.78], [6.56, 0.1, 46.11], [4.8, 8.0, 44.81], [7.44, 7.12, 44.81], [5.68, 6.24, 43.5], [4.8, 8.0, 41.83], [7.44, 7.12, 41.83], [6.56, 0.1, 40.15], [4.8, 8.0, 38.85], [7.44, 7.12, 38.85], [5.68, 6.24, 37.55], [4.8, 8.0, 35.87], [7.44, 7.12, 35.87], [6.54, 0.13, 34.24], [4.76, 8.04, 32.97], [7.5, 7.13, 33.04], [5.75, 6.28, 31.79], [6.47, 8.59, 30.77], [3.02, 2.77, 53.49], [4.8, 3.61, 52.1], [3.04, 2.73, 50.67], [5.68, 1.86, 50.88], [3.92, 0.97, 49.47], [3.04, 2.73, 47.78], [5.68, 1.85, 47.78], [4.8, 3.61, 46.11], [3.04, 2.73, 44.81], [5.68, 1.85, 44.81], [3.92, 0.97, 43.5], [3.04, 2.73, 41.83], [5.68, 1.85, 41.83], [4.8, 3.61, 40.15], [3.04, 2.73, 38.85], [5.68, 1.85, 38.85], [3.92, 0.97, 37.55], [3.04, 2.73, 35.87], [5.68, 1.85, 35.87], [4.79, 3.58, 34.23], [3.04, 2.71, 32.83], [5.67, 1.86, 32.88], [4.03, 0.98, 31.43], [4.58, 3.44, 30.68], [6.54, 4.53, 53.49], [8.32, 5.37, 52.1], [6.56, 4.49, 50.67], [0.41, 3.61, 50.88], [7.44, 2.73, 49.47], [6.56, 4.49, 47.78], [0.41, 3.61, 47.78], [8.31, 5.37, 46.11], [6.56, 4.49, 44.81], [0.41, 3.61, 44.81], [7.44, 2.73, 43.5], [6.56, 4.49, 41.83], [0.41, 3.61, 41.83], [8.31, 5.37, 40.15], [6.56, 4.49, 38.85], [0.41, 3.61, 38.85], [7.44, 2.73, 37.55], [6.56, 4.49, 35.87], [0.41, 3.61, 35.87], [8.38, 5.33, 34.21], [6.58, 4.47, 33.04], [0.44, 3.61, 32.77], [7.38, 2.77, 31.6], [0.27, 6.57, 29.33], [8.3, 1.01, 53.49], [1.29, 1.86, 52.1], [8.32, 0.97, 50.67], [2.17, 0.1, 50.88], [0.41, 8.0, 49.47], [8.31, 0.97, 47.78], [2.17, 0.1, 47.78], [1.29, 1.85, 46.11], [8.31, 0.97, 44.81], [2.17, 0.1, 44.81], [0.41, 8.0, 43.5], [8.31, 0.97, 41.83], [2.17, 0.1, 41.83], [1.29, 1.85, 40.15], [8.31, 0.97, 38.85], [2.17, 0.1, 38.85], [0.41, 8.0, 37.55], [8.31, 0.97, 35.87], [2.17, 0.1, 35.87], [1.31, 1.84, 34.1], [8.3, 0.99, 32.96], [2.14, 0.11, 32.65], [0.24, 8.07, 31.57], [0.33, 1.39, 30.22]], "largest_force_eV_per_A": 0.066}, "notes_on_the_results": {"warnings": ["Ca₄Al₆O₁₃'s bare levels, and so the dipole, are those of its partly filled plane, and may be far from a real surface's. So may the line-up, where the crystals hardly bond.", "In the slab of LaOF, the elements' potentials have shifted from the bulk's by amounts that differ by 0.38 eV, and their mean places its edges.", "LaOF's bare levels, and so the dipole, are those of its partly filled plane, and may be far from a real surface's. So may the line-up, where the crystals hardly bond.", "The joined cell has rearranged, moving an atom of Ca in Ca₄Al₆O₁₃ by 2.2 Å and an atom of F in LaOF by 3.0 Å, and another search could end elsewhere.", "The crystals have begun to react or mix, and the values include that. These atoms have lost at least half of their shortest bonds to their own crystal, and are bonded to the other: 1 F of LaOF (from La to Al).", "Alone, the slab of Ca₄Al₆O₁₃ has rearranged, moving an atom of Ca by 1.4 Å. Its bare levels are that slab's, and the work is measured against it.", "Alone, the slab of LaOF has rearranged, moving an atom of F by 2.3 Å. Its bare levels are that slab's, and the work is measured against it."]}, "run_times": ["structure search with the learned potential PET-MAD and D3 (235 atoms): 849 s on 16 vCPUs (AMD EPYC).", "r²SCAN+rVV10 potentials and edges of a bulk crystal in our DFT code, 2 runs (6 to 23 atoms): 4 to 21 s each on 16 vCPUs (AMD EPYC, Intel Xeon).", "HSE06 band edges of a bulk crystal in our DFT code, 2 runs (6 to 23 atoms): 8 to 90 s each on 16 vCPUs (AMD EPYC).", "r²SCAN+rVV10 relaxation of a slab in our DFT code, 3 runs (115 to 235 atoms): 62 to 877 s each on 16 vCPUs (AMD EPYC, Intel Xeon).", "r²SCAN+rVV10 single point of a slab in our DFT code (235 atoms): 366 s on 60 vCPUs (Intel Xeon).", "r²SCAN+rVV10 single point of a slab in our DFT code, 2 runs (115 to 120 atoms): 103 to 236 s each on 16 vCPUs (AMD EPYC, Intel Xeon)."]}